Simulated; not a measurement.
{"series": "Single impacts of Ar at 25 eV on β-Si₃N₄(0001) with 6.0 NH₂ and 6.0 NH per nm², after adding 5.3 HCl per nm², along the normal", "what_changes": "the aim", "about": "These values are gathered from the members' own records, and the series may have further members that aren't given here. A pair of members is compared in the methods that have both. The methods disagree on it if two put it in opposite orders, each by more than any stated margin, and it's otherwise too close to tell if one is within that margin. Signs are counted likewise. A percentage is null where the mean size is within the margin. Agreement between methods doesn't show that they're right.", "quantities": [{"quantity": "the share of its energy that the projectile takes away, in %", "methods_and_checks": ["Each value is from one trajectory of a neutral atom into a slab at rest, by Born–Oppenheimer dynamics in VASP in the functional that is named. It hasn't been checked against measurements. The periodic cells are small, which can change what leaves and the damage. Such cells were tested against much larger ones with Ar, on a learned potential. Where either cell lost an atom off its top, both lost as many in about 70%. The counts of broken bonds differed by 28% of their mean. Bonds are judged by distance."], "members": [{"member": "a point 0.1 Å from the highest Si atom", "note": "In r²SCAN: The Ar is reflected, and keeps 3.71 eV (14.8% of its energy). Knocked clear, but too slow to get away: NH₄ (loose before the impact). Once relaxed, atoms of the slab that have moved by over 1 Å: 3 Cl, 1 N and 7 H (the deepest began 0.5 Å above the host's top), of which 3 took a like atom's place (2 with no change of bonds, as when a group turns). The furthest move is 5.01 Å. Bonds between its remaining atoms that are broken: none. New ones: none. Its own record lists a doubt.", "r²SCAN": 14.8}, {"member": "point 1 of an evenly scattered sequence", "note": "In r²SCAN: The Ar is reflected, and keeps 1.29 eV (5.2% of its energy). Nothing else leaves within 508 fs. Once relaxed, atoms of the slab that have moved by over 1 Å: 4 Cl, 3 N and 17 H (the deepest began 0.1 Å beneath the host's top), of which 4 took a like atom's place (4 with no change of bonds, as when a group turns). The furthest move is 6.00 Å. Bonds between its remaining atoms that are broken: none. New ones: none. Its own record lists a doubt.", "r²SCAN": 5.2}]}, {"quantity": "the projectile's greatest depth beneath the host's highest atom, in Å", "methods_and_checks": ["Each value is from one trajectory of a neutral atom into a slab at rest, by Born–Oppenheimer dynamics in VASP in the functional that is named. It hasn't been checked against measurements."], "members": [{"member": "a point 0.1 Å from the highest Si atom", "note": "Its own record lists a doubt.", "r²SCAN": -0.23}, {"member": "point 1 of an evenly scattered sequence", "note": "Its own record lists a doubt.", "r²SCAN": 0.56}]}, {"quantity": "the greatest kinetic energy of any of the slab's atoms, in eV", "methods_and_checks": ["Each value is from one trajectory of a neutral atom into a slab at rest, by Born–Oppenheimer dynamics in VASP in the functional that is named. It hasn't been checked against measurements."], "members": [{"member": "a point 0.1 Å from the highest Si atom", "note": "Its own record lists a doubt.", "r²SCAN": 10.29}, {"member": "point 1 of an evenly scattered sequence", "note": "Its own record lists a doubt.", "r²SCAN": 7.19}]}, {"quantity": "the potential energy at the step with the greatest force on the projectile, in eV", "methods_and_checks": ["Single points in VASP on structures from one r²SCAN trajectory for each member, counted from the slab at rest and the projectile far away. All the methods share those structures, and what an impact leaves is partly chance, so their agreement doesn't make a jump between members a trend. No such energy has been checked against a measurement."], "members": [{"member": "a point 0.1 Å from the highest Si atom", "note": "Its own record lists a doubt.", "r²SCAN": 5.97, "r²SCAN+rVV10": 5.88, "PBEsol": 5.57, "RPBE": 6.25}, {"member": "point 1 of an evenly scattered sequence", "note": "Its own record lists a doubt.", "r²SCAN": 11.92, "r²SCAN+rVV10": 11.67, "PBEsol": 11.05, "RPBE": 12.79}], "agreement": {"margin": 0.2, "all methods": {"on_each_member's_sign": {"agree": 2, "disagree": 0}, "on_each_pair's_order": {"agree": 1, "disagree": 0}}, "r²SCAN+rVV10 against r²SCAN": {"on_each_member's_sign": {"agree": 2, "disagree": 0}, "on_each_pair's_order": {"agree": 1, "disagree": 0}, "mean_difference": -0.17, "mean_absolute_difference_as_percent_of_the_mean_size": 1.9, "mean_absolute_difference_in_changes_between_members_as_percent_of_their_mean_size": 2.7}, "PBEsol against r²SCAN": {"on_each_member's_sign": {"agree": 2, "disagree": 0}, "on_each_pair's_order": {"agree": 1, "disagree": 0}, "mean_difference": -0.635, "mean_absolute_difference_as_percent_of_the_mean_size": 7.1, "mean_absolute_difference_in_changes_between_members_as_percent_of_their_mean_size": 7.9}, "RPBE against r²SCAN": {"on_each_member's_sign": {"agree": 2, "disagree": 0}, "on_each_pair's_order": {"agree": 1, "disagree": 0}, "mean_difference": 0.575, "mean_absolute_difference_as_percent_of_the_mean_size": 6.4, "mean_absolute_difference_in_changes_between_members_as_percent_of_their_mean_size": 9.9}}}]}